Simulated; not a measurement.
{"formula": "Nd2(CO3)3", "space_group": "I2_13", "property": "orbital make-up of the electronic states", "method": {"name": "r²SCAN, with Löwdin's projections of the states", "program": "our DFT code", "known_error": "In our tests on 61 crystals, our DFT code and VASP agreed within 0.05 eV on a centre and 1 point on a share nine times in ten, but another choice of orbitals often changes a share by 10 to 60% of itself, and typically moves a centre by 0.1 eV, or by 0.3 for an early metal's d and 0.7 for a metal's p."}, "notes": ["Our DFT code projects the states on free atoms' orbitals, made orthogonal by Löwdin's method, and our own script averages over energy, so counts and shares are approximate.", "A shell's centre is the mean energy of the middle 80% of its filled states, over all its element's atoms, and its marks are the means around their 10% and 90% points. Its count includes its share of the bonds, so a formally empty shell has one too.", "What a shell has below the lowest energy that is counted, as in the 2s bands of N, O and F, is left out, so its count can be short.", "Energies are from the valence-band top, and states are counted down to −12 eV. A shell may have gaps between its marks, so its centre is a mean and needn't be a level. Weight in a distant band can pull a mark far out, and the centre too.", "The shares of the highest filled and the lowest empty state are means over any states that are degenerate with them. Those within 0.3 eV can differ, since a flatter band nearby can outweigh that state.", "The rest of the states lies in shells that aren't named, such as most elements' outer s, or in no orbital, as between the atoms. Most metals' empty p shells aren't projected on, so their neighbours' counts and shares take in part of that weight.", "The d shell of Nd is wide enough to take in part of the neighbours' states, so its weight in the filled states can be too high.", "The remaining notes are on the crystal's structure and ground state.", "Nd is calculated as trivalent, with its 4f electrons held in the core, so their moment and levels are left out. Its PAW file is pslibrary's, regenerated with an added f projector that was set by agreement with VASP.", "The gap in r²SCAN is usually too narrow, but the 4f levels that are left out, above all Pr's and Tb's, can really lie inside a wide gap, and make the real one narrower still."], "structure": {"cell": {"a": 9.387}, "sites": [["Nd", "8a", 0.0259, 0.0259, 0.0259], ["C", "12b", 0.3324, 0, 0.25], ["O", "12b", 0.4698, 0, 0.25], ["O", "24c", 0.0064, 0.369, 0.2667]], "relaxed_in": "r²SCAN", "starting_structure": "a guess, made by putting other elements into another crystal's structure, and relaxing or resizing it with learned potentials"}, "values": {"filled_shells": {"Nd 5d": {"electrons_per_atom": 1.1, "centre_eV": -3.0, "lower_mark_eV": -6.8, "upper_mark_eV": -0.5}, "C 2p": {"electrons_per_atom": 1.4, "centre_eV": -5.31, "lower_mark_eV": -6.0, "upper_mark_eV": -4.9}, "O 2p": {"electrons_per_atom": 4.7, "centre_eV": -2.56, "lower_mark_eV": -6.4, "upper_mark_eV": -0.4}}, "shares_within_0.3_eV_of_the_valence_band_top_percent": {"O 2p": 94, "Nd 5d": 4, "the rest": 2}, "shares_within_0.3_eV_of_the_conduction_band_bottom_percent": {"Nd 5d": 44, "C 2p": 31, "O 2p": 16, "the rest": 9}, "shares_of_the_highest_filled_state_percent": {"O 2p": 95, "Nd 5d": 3, "the rest": 2}, "shares_of_the_lowest_empty_state_percent": {"Nd 5d": 46, "C 2p": 34, "O 2p": 15, "the rest": 5}}, "ground_state": {"method": "r²SCAN", "program": "our DFT code", "energy_above_hull_meV_per_atom": 0, "magnetic_order_without_4f_moments": "none"}, "run_times": {"this_property": ["Our DFT code, r²SCAN single point with density of states (28 atoms, 4×4×4 k-mesh, 9×9×9 k-mesh for the density of states): 71 s on 16 vCPUs (Intel Xeon)."]}}